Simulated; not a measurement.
{"property": "segregation of a dopant, solute or vacancy to a planar fault", "host": "Nb", "host_structure": "bcc", "fault": "coherent twin boundary on (1 1 2)", "guest": "interstitial H", "series": ["Interstitials at the coherent twin boundary on (1 1 2) in bcc Nb"], "definition": "A segregation energy is that of the cell with the guest at a site, less that with it at the reference, 7.4 Å from the fault's middle. A negative one means that the fault binds the guest. The crystal is mirrored across the boundary. As the clean fault relaxed, its two sides moved 0.5 Å sideways from the ideal structure's.", "method": "r²SCAN, with plane waves and PAW, in a fixed periodic cell of 156 sites, in which the faults lie 18 Å apart and the guest 9.3 Å from its images. The learned potential PET-MAD, which knows no charge, relaxed 18 starts, in the empty spheres near the fault and far from it. r²SCAN relaxed every atom from 5 starts, among them the potential's lowest forms, keeping each start's symmetry, with each grain's centre held sideways. The plane waves faded out smoothly about a cutoff of 510 eV, with Gaussian smearing of 0.2 eV, and energies are taken to zero width. It was relaxed on 4×4×1 k-points, and its energy is on 7×6×2 (generalised). The DFT code's search for lower electronic states ran on each final structure, on the coarser mesh, and included magnetic ones. PBEsol and RPBE repeated the main sites as single points on r²SCAN's structures, at 480 and 480 eV. The structures were scaled by 0.991 for PBEsol and 1.008 for RPBE, which brings the pure host to that functional's own volume. There is no spin–orbit coupling, and no vibration or temperature. Neighbours are listed out to 3.49 Å, or to 1.22 times the nearest one's distance if that is more.", "known_errors": "These segregation energies haven't been checked against measurements. Wider or longer cells, or denser k-meshes, moved the energies of ten substitutional solutes in nonmagnetic elemental metals by 0.005 eV (5%) on average, and at most by 0.02. Larger cells weren't tried in compounds. A search with three times the starts and no symmetry changed one of 13 cases drawn at random, none of them an interstitial, by over 0.01 eV. That was Ni in TiN, by 0.06, which can leave its site in several directions. A metal's expansion is an estimate, corrected by the finer mesh's stress and a guessed stiffness, and can differ by 0.05 Å from its relaxed structure's.", "segregation_energy_on_the_lowest_site_found_in_the_fault's_own_layers_eV": {"r2SCAN": 0.032, "PBEsol": 0.011, "RPBE": 0.023}, "agreement": "The methods agree on the sign. They span 0.021, or 95% of their mean size.", "lowest_site_near_the_fault": {"height_ang": -4.76, "segregation_energy_eV": {"r2SCAN": 0.029, "PBEsol": 0.027, "RPBE": 0.026}}, "sites": [{"height_ang": -0.5, "segregation_energy_eV": {"r2SCAN": 0.032, "PBEsol": 0.011, "RPBE": 0.023}, "r2SCAN": {"neighbours_ang": "2 Nb at 1.949, 1 Nb at 1.977, 1 Nb at 1.996, 1 Nb at 2.537, 1 Nb at 2.764, 1 Nb at 3.264, 1 Nb at 3.389", "bader_charge_e": -0.68, "segregation_on_the_coarser_mesh_eV": 0.037}}, {"height_ang": -0.77, "segregation_energy_eV": {"r2SCAN": 0.053}, "r2SCAN": {"neighbours_ang": "1 Nb at 1.915, 3 Nb at 1.931, 1 Nb at 2.884, 1 Nb at 2.915, 1 Nb at 3.187, 1 Nb at 3.411, 1 Nb at 3.418", "bader_charge_e": -0.7, "segregation_on_the_coarser_mesh_eV": 0.057}}, {"height_ang": -3.07, "segregation_energy_eV": {"r2SCAN": 0.058}, "r2SCAN": {"neighbours_ang": "2 Nb at 1.910, 2 Nb at 1.915, 2 Nb at 2.978, 1 Nb at 2.998, 1 Nb at 3.035", "bader_charge_e": -0.7, "segregation_on_the_coarser_mesh_eV": 0.057}}, {"height_ang": -4.76, "segregation_energy_eV": {"r2SCAN": 0.029, "PBEsol": 0.027, "RPBE": 0.026}, "r2SCAN": {"neighbours_ang": "4 Nb at 1.918, 1 Nb at 2.982, 1 Nb at 2.991, 1 Nb at 3.004, 1 Nb at 3.021", "bader_charge_e": -0.7, "segregation_on_the_coarser_mesh_eV": 0.028}}, {"height_ang": -7.43, "role": "the reference", "stands_at_eV": 0.0, "r2SCAN": {"neighbours_ang": "4 Nb at 1.921, 1 Nb at 2.984, 2 Nb at 2.999, 1 Nb at 3.011", "bader_charge_e": -0.7}}], "relaxation_volume_at_the_reference_from_the_cell's_pressure_r2SCAN_ang3": 3.1, "clean_fault_r2SCAN": {"energy_mJ_per_m2": 239, "expansion_along_the_normal_ang": 0.03, "volume_for_each_site_ang3": 18.06}, "perfect_crystal_r2SCAN": {"space_group": "Im-3m (229)", "unstrained_cell_to_which_the_indices_refer": {"a_ang": 3.304, "b_ang": 3.304, "c_ang": 3.304, "alpha": 90.0, "beta": 90.0, "gamma": 90.0}, "bulk_modulus_at_fixed_shape_and_sites_GPa": 174}, "structures_r2SCAN": {"about": "The atoms are those nearest the guest, in Å from it, with z along the fault's normal.", "cell_ang": [[0.0, -9.344, 0.0], [8.583, 4.672, 0.0], [0.0, 0.0, 35.13]], "at_a_height_of_-0.5_ang": ["H 0.000 0.000 0.000", "Nb 0.965 0.426 -1.637", "Nb -1.440 0.425 1.246", "Nb 0.074 -1.968 -0.177", "Nb 1.533 0.407 1.213", "Nb -1.944 0.410 -1.578", "Nb 0.096 2.756 -0.182", "Nb -0.522 -1.931 2.580", "Nb -2.784 -1.925 -0.174", "Nb 2.947 -1.931 -0.178", "Nb -0.989 -1.929 -2.893", "Nb -0.517 2.737 2.571", "Nb -2.772 2.737 -0.178", "Nb 0.445 0.408 3.903", "Nb 1.878 -1.927 -2.898", "Nb 2.340 -1.925 2.574", "Nb 2.949 2.740 -0.176", "Nb -0.990 2.746 -2.895", "Nb 3.797 0.409 -1.570", "Nb -0.005 0.414 -4.257", "Nb 1.882 2.757 -2.905", "Nb 2.349 2.740 2.580", "Nb -4.253 0.409 1.205", "Nb -2.443 0.411 3.913", "Nb -1.350 -4.271 1.188", "Nb -3.380 -1.926 2.581", "Nb -1.932 -4.265 -1.562", "Nb -3.383 2.743 2.577", "Nb 3.305 0.407 3.901", "Nb -2.880 0.409 -4.228"], "at_the_reference": ["H 0.000 0.000 0.000", "Nb 1.485 -1.220 -0.010", "Nb 0.484 1.210 1.412", "Nb -0.500 1.209 -1.408", "Nb -1.488 -1.218 0.003", "Nb 2.384 1.169 -1.362", "Nb -2.398 1.170 1.366", "Nb 0.468 -1.181 -2.718", "Nb -0.490 -1.177 2.728", "Nb 3.324 1.164 1.363", "Nb 1.433 3.505 0.009", "Nb -3.338 1.163 -1.360", "Nb -1.440 3.506 -0.010", "Nb 0.480 -3.508 1.356", "Nb 2.380 -1.172 2.710", "Nb -0.496 -3.509 -1.351", "Nb -2.404 -1.171 -2.697", "Nb 3.323 -1.174 -2.707", "Nb 1.416 1.171 -4.061", "Nb 1.404 1.180 4.075", "Nb -3.347 -1.173 2.719", "Nb 0.454 3.524 -2.712", "Nb -1.459 1.173 4.064", "Nb -2.410 -3.522 1.357", "Nb -0.482 3.525 2.726", "Nb -1.446 1.180 -4.076", "Nb 2.382 3.514 2.727", "Nb -3.362 -3.510 -1.355"]}, "run_times": ["r²SCAN relaxation of the perfect crystal, in the DFT code (1 atoms): 10 s on 8 vCPUs (AMD EPYC).", "a search of a boundary's structures on the learned potential PET-MAD (26 atoms): 52 s on 16 vCPUs (AMD EPYC).", "r²SCAN relaxation of a fault, with single points of it and of the perfect crystal, in the DFT code (26 atoms): 2,596 s on 16 vCPUs (Intel Xeon).", "a search of a guest's sites and forms on the learned potential PET-MAD (156 atoms): 35 s on 16 vCPUs (AMD EPYC).", "r²SCAN runs of the wide cell without a guest, in the DFT code, 2 runs (156 atoms): 268 to 1,792 s each on 16 vCPUs (AMD EPYC, AMD EPYC 9755).", "r²SCAN relaxation and single point of a guest at one site, in the DFT code, 5 runs (157 atoms): 101 to 126 s each on one H100.", "PBEsol search for the perfect crystal's volume, in the DFT code (1 atoms): 4 s on 8 vCPUs (AMD EPYC).", "PBEsol single points on r²SCAN's structures, in the DFT code, 3 runs (157 atoms): 42 to 46 s each on one H100.", "RPBE search for the perfect crystal's volume, in the DFT code (1 atoms): 4 s on 8 vCPUs (AMD EPYC).", "RPBE single points on r²SCAN's structures, in the DFT code, 3 runs (157 atoms): 48 to 58 s each on one H100."]}